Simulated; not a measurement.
{"formula": "Na4TcO5", "space_group": "P-1", "property": "magnetic ground state among collinear orders", "method": {"name": "r²SCAN", "program": "our DFT code", "known_error": "On insulators without a U in our tests, it told rightly whether a magnet has a net moment or is an antiferromagnet in 124 of 135, missed measured ordered moments by 0.4 μB on average, and gave an order to 9 of 22 that really have none. Its competing phases and elements may have used any of our builds. Put on one zero, their energies agreed within 0.13 meV per atom in nine of ten, but about one magnetic run in fifty ended in another state."}, "notes": ["The moments are spins alone, and a site's is that within a sphere whose radius is about 0.4 of its atom's shortest bond. That holds only a third to three quarters of a 4d or 5d ion's spin.", "A label such as O1 counts that element's sites, in the structure's order."], "caution": "Some of these results are doubtful; see the notes after them.", "values": {"magnetic_order": "antiferromagnetic", "kind_of_order_is_decided_in_this_method": false, "net_moment_μB_per_formula_unit": 0.0, "site_moments_μB": {"Tc": [0.5, -0.5], "O1": [0.03, -0.03], "O2": [0.1, -0.1], "O3": [0.03, -0.03], "O4": [0.09, -0.09]}, "list_of_orders": [{"order": "parallel spins", "energy_meV_per_magnetic_atom": 0}, {"order": "the ground state's order (spins opposed in all of the Tc–Tc pairs at 3.23 Å, none at 5.47 Å, none at 5.50 Å and none at 5.62 Å)", "energy_meV_per_magnetic_atom": 1.0}, {"order": "spins opposed in all of the Tc–Tc pairs at 3.23 Å, none at 5.47 Å, none at 5.50 Å and all at 5.62 Å", "energy_meV_per_magnetic_atom": 1.6}, {"order": "spins opposed in none of the Tc–Tc pairs at 3.23 Å, none at 5.47 Å, none at 5.50 Å and all at 5.62 Å", "energy_meV_per_magnetic_atom": 3.0}]}, "structure": {"cell": {"a": 5.584, "b": 5.612, "c": 8.432, "alpha": 101.84, "beta": 109.07, "gamma": 101.41}, "sites": [["Na", "1a", 0, 0, 0], ["Na", "1g", 0, 0.5, 0.5], ["Na", "2i", 0.2008, 0.0012, 0.401], ["Na", "2i", 0.2065, 0.4843, 0.9052], ["Na", "2i", 0.3891, 0.4961, 0.2959], ["Tc", "2i", 0.3977, 0.9957, 0.7949], ["O", "2i", 0.0761, 0.7825, 0.7651], ["O", "2i", 0.2362, 0.2086, 0.678], ["O", "2i", 0.2677, 0.7923, 0.1528], ["O", "2i", 0.4019, 0.7783, 0.5914], ["O", "2i", 0.4164, 0.1977, 0.0377]], "relaxed_in": "r²SCAN", "starting_structure": "a guess, made by putting other elements into another crystal's structure, and relaxing or resizing it with learned potentials"}, "ground_state": {"method": "r²SCAN", "program": "our DFT code", "energy_above_hull_meV_per_atom": 0}, "notes_on_the_results": {"notes": ["The lowest orders lie so close that the rougher and the final runs rank them differently, so the kind of order isn't decided.", "By their coarse meshes of k-points, the list's energies can be several meV off.", "An estimate puts this formula's other structure higher. It rests on a stored DFT result in VASP's r²SCAN, shifted by a fit to the scale of our DFT code's r²SCAN. Only the shift depends on a structure that a learned potential relaxed.", "Spins are opposed in all of the Tc–Tc pairs at 3.26 Å. The spins form (001) layers 3.1 to 4.5 Å apart, two up and two down.", "This is the lowest state found from 18 collinear starts. The list's distances and energies, per Tc, are from rougher runs with fewer k-points, on the structure relaxed from parallel spins. With the two compared states relaxed and with the full k-points, this state lies 1.3 meV per Tc below parallel spins. The list leaves out further states, from +4.5 up.", "Without a U, the gap in r²SCAN of a compound with moments on an open d shell can be several times too narrow."]}}